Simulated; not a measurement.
{"material": "Im-3m Nb(110) on P4/mmm K₂PtCl₄(100)", "family": "metals on semiconductors and insulators", "design": {"substrate": "K2PtCl4", "film": "Nb", "fit": 1}, "method": "Our DFT code. r²SCAN+rVV10 with PAW at 480 eV and a dipole correction, on two stoichiometric slabs that meet at one interface, in vacuum. A metal's slab is about 12 Å thick, and another's about 18 to 22 Å, or less in the densest crystals. The learned potential PET-MAD, with D3, thins the strained film, relaxes each slab's far face, and searches the placings of a few stored endings. It moves a magnetic metal, and some other magnets, only as a whole, and those thin as a usual metal does. For up to three pairs of endings, DFT then relaxes up to 6 Å on each side of the interface, with the rest of the film rigid, and the same atoms of each slab alone. The values are those of the pair with the highest work of separation less the cost of its two cuts, which is the potential's less what the bare slabs gain in DFT. Band edges are the unstrained bulk crystals' in HSE06, plus spin–orbit shifts from r²SCAN in VASP where an element is as heavy as Cu (in a magnet, only with Se, Br, Te or I). They are lined up by the atoms' potentials in each slab's middle, and followed to the interface along any field there. Where a metal's carriers enter r²SCAN's own bands, they are read just behind the relaxed atoms. The crystals were relaxed once beforehand in VASP's r²SCAN+rVV10, and PET-MAD ranked their faces.", "check_against_measurements": {"summary": "The barriers were compared with published measurements on 249 pairs, whatever face was measured and with a pair's two barriers related by its measured gap, and were 0.45 eV off for electrons and 0.53 for holes (root mean square), with the largest misses on wide gaps. Their differences between two substrates under one metal beat predicting none, though for electrons only narrowly without the gaps of over 5 eV, but those between two metals on one substrate didn't: they were 0.44 eV off against 0.38, though 70% of those measured at 0.2 eV or more had the right sign. The works were compared with those of 62 pairs, mostly from liquid drops on ceramics or glass and then raised by 28% (the median by which the solid metals' calculated surface energies exceed their liquids' measured surface tensions), and were 0.76 J/m² too high on average, most of all on nitrides, SiC and diamond, and their differences were worse than predicting none (1.04 against 0.54 J/m²). The dipole is unchecked. Where two metals' barriers were calculated to differ by 0.65 eV or more, the measured difference was typically a third of that, so a ranking of metals is the calculation's, and may not hold in real contacts. The 25 electron barriers that were calculated at 0.6 eV or less, with 1.5 eV or more for holes, were 0.5 eV too low on average. About a fifth of the library was added after this comparison: most of its magnets, ordered alloys and semimetals, every crystal of over 24 atoms, and those with Pr, Nd or a noble gas. Eleven electron barriers with those metals, seven of them Cr's, were then 0.77 eV off, or 0.43 without Cr on BN, which was 2.2 eV too low. Three more were stopped unfinished.", "properties": {"electron barrier": {"bar": "missed, with an error in a change of substrate of 0.63 eV, against a bar of 0.40 and 1.31 for predicting no change", "least_change_taken_as_resolved": "0.65 eV"}, "hole barrier": {"bar": "missed, with an error in a change of substrate of 0.80 eV, against a bar of 0.40 and 1.71 for predicting no change", "least_change_taken_as_resolved": "0.8 eV"}}, "failed": {"a barrier's change between two metals on one substrate": "an error of 0.44 eV, against a bar of 0.40 and 0.38 for predicting no change", "work of separation": "an error in a change of 1.04 J/m², against a bar of 0.45 and 0.54 for predicting no change"}}, "known_limit": "Against measurements of liquid metals on crystals with a gap, this method's works of separation did worse than predicting no change. They are those of ideal, clean faces, and can be many times the measured ones, above all on diamond, SiC and nitrides.", "no_result": "In the learned potential PET-MAD the two crystals' atoms mix at once, so the search found no abrupt interface.", "run_times": ["r²SCAN+rVV10 potentials and edges of a bulk crystal in our DFT code (7 atoms): 5 s on 16 vCPUs (AMD EPYC).", "HSE06 band edges of a bulk crystal in our DFT code (7 atoms): 10 s on 16 vCPUs (Intel Xeon)."]}